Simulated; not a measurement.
{"series": "Selective deposition: each precursor on a layer of BuSH [butanethiol] on hydroxylated monoclinic ZrO₂(-111), with 4.5 bridging OH per nm²", "what_changes": "the precursor", "about": "These values are gathered from the members' own records, and the series may have further members that aren't given here. A pair of members is compared in the methods that have both. The methods disagree on it if two put it in opposite orders, each by more than any stated margin, and it's otherwise too close to tell if one is within that margin. Signs are counted likewise. A percentage is null where the mean size is within the margin. Agreement between methods doesn't show that they're right.", "quantities": [{"quantity": "the whole precursor's adsorption energy on the full layer, in eV", "methods_and_checks": ["Plane-wave PAW DFT on slabs in the DFT code. Learned potentials proposed the structures, r²SCAN+rVV10 converged them, and any other method is a single point on those. Energies have no zero-point terms. Each member has the fastest of its searched reactions, by transition-state theory at 250 °C and 10 Pa, so the sort can change along the series. A product can fall back until its by-product leaves, or until a further step uses it up, which is assumed to take a second. An H atom that splits off an arriving molecule on a metal is assumed not to return. The layer is one packing in a small periodic cell, on an ideal slab, and a missing molecule repeats in every cell. A real layer has a range of gaps, and boundaries and dirt, and can spread aside to make room. A co-reactant can also change it, as by hydrolysing a silane's remaining ligands. So these numbers don't say whether a real film grows. No barrier in a layer has been checked against a measurement. Forty cases on layers were searched again, from another seed and with twice the effort. In r²SCAN+rVV10, 76 bound states moved by 0.06 eV on average (5% of the binding), and three were lower by 0.2 to 0.9 eV. 126 reactions' tops moved by 0.15 eV (13% of their mean distance from the gas's level): 12 were lower by 0.2 to 1.3 eV, and 14 higher by 0.2 to 1.0. So the fastest rate at 250 °C moved over a hundredfold on 17 of 75 faces. Both searches share their potentials and their rules for sites, and can miss the same path. These are calculated steps on ideal slabs, and no forecast of whether or where a film grows, even where the methods agree. A rule that we built on such steps called 22 of 50 published cases of selective deposition rightly (44%), where always saying “no selectivity” gets 25."], "members": [{"member": "Hf(NMe₂)₄ [tetrakis(dimethylamido)hafnium]", "r²SCAN+rVV10": -1.01, "rev-vdW-DF2": -0.88, "optB88-vdW": -1.28, "HSE06-D3(BJ)": -1.11, "ωB97M-V": -1.17}, {"member": "HfCl₄ [hafnium tetrachloride]", "r²SCAN+rVV10": -2.56, "rev-vdW-DF2": -2.16, "optB88-vdW": -2.37, "HSE06-D3(BJ)": -2.98, "ωB97M-V": -2.81}, {"member": "MoCl₅ [molybdenum pentachloride]", "r²SCAN+rVV10": -2.35, "rev-vdW-DF2": -2.1, "optB88-vdW": -2.39, "HSE06-D3(BJ)": -2.66}, {"member": "MoO₂Cl₂ [dichlorodioxomolybdenum]", "r²SCAN+rVV10": -2.13, "rev-vdW-DF2": -1.84, "optB88-vdW": -2.03, "HSE06-D3(BJ)": -2.33, "ωB97M-V": -2.18}, {"member": "Ru(EtCp)₂ [bis(ethylcyclopentadienyl)ruthenium]", "r²SCAN+rVV10": -0.9, "rev-vdW-DF2": -0.75, "optB88-vdW": -1.11, "HSE06-D3(BJ)": -0.91, "ωB97M-V": -1.07}, {"member": "Ru(tmm)(CO)₃ [tricarbonyl(trimethylenemethane)ruthenium]", "r²SCAN+rVV10": -0.83, "rev-vdW-DF2": -0.63, "optB88-vdW": -0.95, "HSE06-D3(BJ)": -0.9, "ωB97M-V": -1.01}, {"member": "Zr(NMe₂)₄ [tetrakis(dimethylamido)zirconium]", "r²SCAN+rVV10": -1.08, "rev-vdW-DF2": -0.71, "optB88-vdW": -1.16, "HSE06-D3(BJ)": -1.08, "ωB97M-V": -1.31}], "agreement": {"margin": 0.1, "all methods": {"on_each_member's_sign": {"agree": 7, "disagree": 0}, "on_each_pair's_order": {"agree": 15, "disagree": 1, "too_close_to_tell": 5}}, "rev-vdW-DF2 against r²SCAN+rVV10": {"on_each_member's_sign": {"agree": 7, "disagree": 0}, "on_each_pair's_order": {"agree": 16, "disagree": 0, "too_close_to_tell": 5}, "mean_difference": 0.256, "mean_absolute_difference_as_percent_of_the_mean_size": 16.5, "mean_absolute_difference_in_changes_between_members_as_percent_of_their_mean_size": 14.5}, "optB88-vdW against r²SCAN+rVV10": {"on_each_member's_sign": {"agree": 7, "disagree": 0}, "on_each_pair's_order": {"agree": 17, "disagree": 0, "too_close_to_tell": 4}, "mean_difference": -0.0614, "mean_absolute_difference_as_percent_of_the_mean_size": 9.3, "mean_absolute_difference_in_changes_between_members_as_percent_of_their_mean_size": 22.6}, "HSE06-D3(BJ) against r²SCAN+rVV10": {"on_each_member's_sign": {"agree": 7, "disagree": 0}, "on_each_pair's_order": {"agree": 19, "disagree": 0, "too_close_to_tell": 2}, "mean_difference": -0.159, "mean_absolute_difference_as_percent_of_the_mean_size": 10.2, "mean_absolute_difference_in_changes_between_members_as_percent_of_their_mean_size": 21.6}, "ωB97M-V against r²SCAN+rVV10": {"on_each_member's_sign": {"agree": 6, "disagree": 0}, "on_each_pair's_order": {"agree": 12, "disagree": 0, "too_close_to_tell": 3}, "mean_difference": -0.173, "mean_absolute_difference_as_percent_of_the_mean_size": 12.2, "mean_absolute_difference_in_changes_between_members_as_percent_of_their_mean_size": 9.8}}}, {"quantity": "the energy of the fastest reaction's top on the full layer, from the reactants, in eV"}, {"quantity": "the whole precursor's adsorption energy on the layer with one molecule missing, in eV", "methods_and_checks": ["Plane-wave PAW DFT on slabs in the DFT code. Learned potentials proposed the structures, r²SCAN+rVV10 converged them, and any other method is a single point on those. Energies have no zero-point terms. Each member has the fastest of its searched reactions, by transition-state theory at 250 °C and 10 Pa, so the sort can change along the series. A product can fall back until its by-product leaves, or until a further step uses it up, which is assumed to take a second. An H atom that splits off an arriving molecule on a metal is assumed not to return. The layer is one packing in a small periodic cell, on an ideal slab, and a missing molecule repeats in every cell. A real layer has a range of gaps, and boundaries and dirt, and can spread aside to make room. A co-reactant can also change it, as by hydrolysing a silane's remaining ligands. So these numbers don't say whether a real film grows. No barrier in a layer has been checked against a measurement. Forty cases on layers were searched again, from another seed and with twice the effort. In r²SCAN+rVV10, 76 bound states moved by 0.06 eV on average (5% of the binding), and three were lower by 0.2 to 0.9 eV. 126 reactions' tops moved by 0.15 eV (13% of their mean distance from the gas's level): 12 were lower by 0.2 to 1.3 eV, and 14 higher by 0.2 to 1.0. So the fastest rate at 250 °C moved over a hundredfold on 17 of 75 faces. Both searches share their potentials and their rules for sites, and can miss the same path. These are calculated steps on ideal slabs, and no forecast of whether or where a film grows, even where the methods agree. A rule that we built on such steps called 22 of 50 published cases of selective deposition rightly (44%), where always saying “no selectivity” gets 25."], "members": [{"member": "Hf(NMe₂)₄ [tetrakis(dimethylamido)hafnium]", "r²SCAN+rVV10": -1.51, "rev-vdW-DF2": -1.08, "optB88-vdW": -1.53, "HSE06-D3(BJ)": -1.62, "ωB97M-V": -1.8}, {"member": "HfCl₄ [hafnium tetrachloride]", "r²SCAN+rVV10": -2.77, "rev-vdW-DF2": -2.36, "optB88-vdW": -2.56, "HSE06-D3(BJ)": -3.19, "ωB97M-V": -3.01}, {"member": "MoCl₅ [molybdenum pentachloride]", "r²SCAN+rVV10": -2.29, "rev-vdW-DF2": -2.05, "optB88-vdW": -2.31, "HSE06-D3(BJ)": -2.58}, {"member": "MoO₂Cl₂ [dichlorodioxomolybdenum]", "r²SCAN+rVV10": -2.38, "rev-vdW-DF2": -1.99, "optB88-vdW": -2.16, "HSE06-D3(BJ)": -2.61, "ωB97M-V": -2.54}, {"member": "Ru(EtCp)₂ [bis(ethylcyclopentadienyl)ruthenium]", "r²SCAN+rVV10": -1.07, "rev-vdW-DF2": -0.96, "optB88-vdW": -1.34, "HSE06-D3(BJ)": -1.31, "ωB97M-V": -1.25}, {"member": "Ru(tmm)(CO)₃ [tricarbonyl(trimethylenemethane)ruthenium]", "r²SCAN+rVV10": -0.96, "rev-vdW-DF2": -0.82, "optB88-vdW": -1.14, "HSE06-D3(BJ)": -1.04, "ωB97M-V": -1.06}, {"member": "Zr(NMe₂)₄ [tetrakis(dimethylamido)zirconium]", "note": "It binds more strongly beyond a barrier to its entry.", "r²SCAN+rVV10": -1.59, "rev-vdW-DF2": -1.17, "optB88-vdW": -1.62, "HSE06-D3(BJ)": -1.69, "ωB97M-V": -1.85}], "agreement": {"margin": 0.1, "all methods": {"on_each_member's_sign": {"agree": 7, "disagree": 0}, "on_each_pair's_order": {"agree": 19, "disagree": 0, "too_close_to_tell": 2}}, "rev-vdW-DF2 against r²SCAN+rVV10": {"on_each_member's_sign": {"agree": 7, "disagree": 0}, "on_each_pair's_order": {"agree": 19, "disagree": 0, "too_close_to_tell": 2}, "mean_difference": 0.306, "mean_absolute_difference_as_percent_of_the_mean_size": 17.0, "mean_absolute_difference_in_changes_between_members_as_percent_of_their_mean_size": 19.1}, "optB88-vdW against r²SCAN+rVV10": {"on_each_member's_sign": {"agree": 7, "disagree": 0}, "on_each_pair's_order": {"agree": 19, "disagree": 0, "too_close_to_tell": 2}, "mean_difference": -0.0129, "mean_absolute_difference_as_percent_of_the_mean_size": 7.6, "mean_absolute_difference_in_changes_between_members_as_percent_of_their_mean_size": 25.6}, "HSE06-D3(BJ) against r²SCAN+rVV10": {"on_each_member's_sign": {"agree": 7, "disagree": 0}, "on_each_pair's_order": {"agree": 19, "disagree": 0, "too_close_to_tell": 2}, "mean_difference": -0.21, "mean_absolute_difference_as_percent_of_the_mean_size": 11.7, "mean_absolute_difference_in_changes_between_members_as_percent_of_their_mean_size": 17.3}, "ωB97M-V against r²SCAN+rVV10": {"on_each_member's_sign": {"agree": 6, "disagree": 0}, "on_each_pair's_order": {"agree": 14, "disagree": 0, "too_close_to_tell": 1}, "mean_difference": -0.205, "mean_absolute_difference_as_percent_of_the_mean_size": 12.0, "mean_absolute_difference_in_changes_between_members_as_percent_of_their_mean_size": 10.0}}}, {"quantity": "the energy of the fastest reaction's top on the layer with one molecule missing, from the reactants, in eV"}]}